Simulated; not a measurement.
{"formula": "Sr2V2O7", "space_group": "P-1", "property": "band gap", "method": {"name": "HSE06, without phonons or spin–orbit coupling, but for the values that name the coupling", "program": "dft"}, "notes": ["HSE06's band edges were sought on its k-mesh, at points where the ground state's bands lie at or near their edges, and where its own levels pointed to a narrower gap. So a place that symmetry doesn't fix is usually taken from those bands, and is only rough.", "Coordinates of k are in the reciprocal axes of the conventional cell.", "The remaining notes are on the crystal's structure and ground state.", "A crystal with this formula and space group has been made, but this one began from another, predicted structure, and needn't have the same arrangement of atoms."], "caution": "The crystal's structure or ground state is in some doubt; see the notes after the results.", "structure": {"cell": {"a": 6.844, "b": 7.13, "c": 7.233, "alpha": 88.55, "beta": 63.9, "gamma": 84.57}, "sites": [["Sr", "2i", 0.2142, 0.4235, 0.2256], ["Sr", "2i", 0.2486, 0.8496, 0.8225], ["V", "2i", 0.2193, 0.9405, 0.3467], ["V", "2i", 0.3191, 0.3382, 0.7292], ["O", "2i", 0.0319, 0.9031, 0.6233], ["O", "2i", 0.1496, 0.212, 0.9305], ["O", "2i", 0.1827, 0.4378, 0.599], ["O", "2i", 0.2351, 0.7798, 0.1798], ["O", "2i", 0.3848, 0.1087, 0.2311], ["O", "2i", 0.3891, 0.5122, 0.8412], ["O", "2i", 0.448, 0.8088, 0.4254]], "relaxed_in": "r²SCAN", "starting_structure": "a guess, made by putting other elements into another crystal's structure, and relaxing or resizing it with learned potentials"}, "values": {"band_gap_eV": 4.52, "gap_type": "indirect, but nearly direct", "valence_top_at": "zone-boundary point k = (0, 0.5, −0.5)", "conduction_bottom_at": "zone-boundary point k = (0.5, 0.5, 0)", "least_direct_gap_eV": 4.55, "least_direct_gap_at": "near k = (0.19, 0.39, 0.51)", "band_gap_with_spin_orbit_eV": 4.52}, "ground_state": {"method": "r²SCAN", "program": "dft", "energy_above_hull_meV_per_atom": 14, "band_gap_eV": 3.21, "magnetic_order": "none"}, "notes_on_the_results": {"notes": ["Spin–orbit coupling doesn't change the gap in r²SCAN on this structure, and so is taken not to change HSE06's.", "The remaining notes are on the crystal's structure and ground state.", "The crystal lies 14 meV per atom above another structure of this formula, in space group P4_1."], "on_the_method": {"known_error": "In our tests on 35 oxides of early transition metals to which it gave over 4 eV, HSE06's gap was always wider than the measured one, mostly an edge of absorption, by 1.0 eV on average."}}, "run_times": {"this_property": ["HSE06 single point with band energies (22 atoms, 3×3×3 k-mesh, bands at 3 k-points): 30 s on 16 vCPUs (AMD EPYC).", "r²SCAN+SOC single point with band energies (22 atoms, 36 k-points, with a search for the band edges over many further k-points): 24 s on 16 vCPUs (AMD EPYC).", "Together these used 14 vCPU-minutes.", "Of these, the runs added for a study of the band edges with spin–orbit coupling (methods run: r²SCAN+SOC) used 6.4 vCPU-minutes.", "A calculation may also rest on runs that weren't added for it."]}}